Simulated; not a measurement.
{"formula": "CsAcPo2", "space_group": "R-3m", "property": "band gap", "method": {"name": "HSE06, without phonons or spin–orbit coupling, but for the values that name the coupling", "program": "dft", "known_error": "We have no test against measurement on compounds of Po or At, and in our tests on 56 of Tl, Pb or Bi, HSE06 without spin–orbit coupling missed the measured gap by 0.5 eV on average, and was usually too wide."}, "notes": ["The change that spin–orbit coupling makes to the gap is from HSE06 made self-consistent with it.", "In our tests on 16 gaps under 4 eV, HSE06 with the coupling was 0.2 eV narrower than measured on average, and it can be 1 eV narrower in an ionic crystal.", "Coordinates of k are in the reciprocal axes of the conventional cell.", "The remaining notes are on the crystal's structure and ground state.", "Nearly all the compounds of Po from which the hull is built are copies of like elements' compounds, so a missing competing phase is likelier than usual."], "structure": {"cell": {"a": 4.953, "c": 27.177}, "sites": [["Cs", "3a", 0, 0, 0], ["Ac", "3b", 0, 0, 0.5], ["Po", "6c", 0, 0, 0.236]], "relaxed_in": "r²SCAN+rVV10", "starting_structure": "a guess, made by putting other elements into another crystal's structure, with its cell estimated from like compounds, by learned potentials and a fit to DFT's volumes"}, "values": {"band_gap_eV": 2.21, "gap_type": "indirect", "valence_top_at": "Γ", "conduction_bottom_at": "zone-boundary point k = (0, 0.5, 1)", "least_direct_gap_eV": 2.58, "least_direct_gap_at": "Γ", "band_gap_with_spin_orbit_eV": 1.4, "least_direct_gap_with_spin_orbit_eV": 1.75}, "ground_state": {"method": "r²SCAN+rVV10", "program": "dft", "energy_above_hull_meV_per_atom": 0, "band_gap_eV": 1.9, "band_gap_with_spin_orbit_eV": 1.18, "magnetic_order": "none"}, "run_times": {"this_property": ["HSE06 single point with band energies, 2 runs (4 atoms): 16 s (25 k-points, bands at 1 k-point) and 26 s (50 k-points, bands at 2 k-points) on 16 vCPUs (Intel Xeon).", "HSE06+SOC single point with band energies (4 atoms, 25 k-points, bands at 1 k-point): 2.2 min on 32 vCPUs (Intel Xeon).", "Together these used 82 vCPU-minutes."]}}